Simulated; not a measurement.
{"subject": "Segregation of Cu to the Σ11 (113)[1-10] symmetric tilt boundary of Al (fcc)", "series": ["Guests at the Σ11 (113)[1-10] symmetric tilt boundary of Al (fcc), in which the guest changes", "Cu at the grain boundaries of Al (fcc), in which the boundary changes", "Cu at the Σ11 (113)[1-10] symmetric tilt boundary of fcc metals, in which the host changes"], "method": "Plane-wave PAW r²SCAN, at a cutoff of 450 eV, with no spin–orbit coupling, zero-point energy or entropy. The periodic cell has 154 sites and one guest for every 0.93 nm² of the boundary, 9.4 Å from its images. Its size is fixed, and its second boundary, whose atoms are held, is 13.4 Å away. The learned potential PET-MAD proposed forms at the boundary from 19 starts. r²SCAN relaxed 6 of those forms, mostly the likeliest to be lowest. The perfect crystal, in a cell of 256 sites, was searched likewise. The starts had the guest both on sites and in holes, and an atom that it replaces goes to the perfect crystal. A guest beside a vacancy wasn't tried, and a large one may lie lower there. Relaxations ran to 0.015 eV/Å, looser than the program's default, on 4 k-points with a Gaussian smearing of 0.25 eV. Each energy is a single point on 24 k-points, at a smearing of 0.15 eV, with a search for lower electronic states, extrapolated to no smearing. In those the program solves a few k-points and interpolates to the rest, which isn't its default, and the search's trials take a coarser mesh. The other cells' meshes are about as dense. The other methods are such single points on r²SCAN's lowest structures, scaled to their own volume of Al: PBEsol (360 eV, lengths × 1.0048) and RPBE (360 eV, lengths × 1.0177). Neighbours are an element's atoms up to 1.25 times as far as its nearest. A Bader charge is left out where the program warned that the basins are ill-defined. A segregation energy is a form's energy less that of the guest's lowest form in the perfect crystal, so a negative one means that the boundary binds it. Whether the guest would dissolve or precipitate isn't tested.", "known_errors": "In our tests on 14 cases in metals, twice the area moved the lowest segregation energy by 0.04 eV on average (6% of the mean size, and at most 0.20 eV), and the change in the work of separation by 0.05 eV on average (5% of the mean size, and at most 0.39 eV). Harder searches on other potentials found a form over 0.05 eV lower, in the bulk or at the boundary, in none of 40 random cases, and on the faces in 1 of 40.", "lab_check": "This sort missed its lab check, of segregation energies in metals. Differences between guests' enthalpies in one metal were off by 0.43 eV, or 139% of their measured size. The median of three of our higher-energy boundaries stood for a polycrystal. Ours is the lowest site's energy at 0 K, while a measurement is made hot, and averages over many sites.", "clean_boundary": {"method": "r²SCAN", "crystal": "fcc", "sigma": 11, "disorientation_deg": 50.48, "energy_J_m2": 0.238, "excess_volume_A": 0.19, "work_of_separation_J_m2": 1.95, "roomiest_hole_radius_A": 2.15, "roomiest_hole_radius_in_the_bulk_A": 2.0, "repeat_in_coincidence_cells": 1, "found_by": "A search of 2,033 trials on interatomic potentials, ranked by the learned PET-MAD, varied the grains' slide, the boundary's number of atoms and its repeat, at the crystal's composition. r²SCAN relaxed the lowest candidates, and this is the lowest of those that ended soundly, or the simplest that ties with it."}, "in_the_perfect_crystal": [{"form": "in place of Al", "r²SCAN": {"site_without_the_guest": {"neighbours": "12 Al at a mean 2.82 Å", "Voronoi_volume_A3": 15.9}, "guest_to_neighbours_A": {"Al": [2.78, 2.78, 2.78, 2.78, 2.78, 2.78, 2.78, 2.78, 2.78, 2.78, 2.78, 2.78]}, "guest_Voronoi_volume_A3": 15.2, "largest_move_of_the_host_A": 0.04, "guest_Bader_charge_e": -0.78}}, {"form": "interstitial", "r²SCAN": {"nearest_site_of_the_clean_cell_A": 1.99, "guest_to_neighbours_A": {"Al": [2.3, 2.3, 2.3, 2.3, 2.3, 2.3]}, "guest_Voronoi_volume_A3": 12.1, "largest_move_of_the_host_A": 0.31, "guest_Bader_charge_e": -3.14, "above_the_lowest_eV": 1.73}}], "at_the_boundary": [{"form": "in place of Al, 1.3 Å from the plane", "such_places_per_nm2": 15.12, "r²SCAN": {"site_without_the_guest": {"neighbours": "11 Al at a mean 2.82 Å", "Voronoi_volume_A3": 16.5}, "guest_to_neighbours_A": {"Al": [2.62, 2.66, 2.66, 2.7, 2.72, 2.72, 2.74, 2.74, 2.89, 2.91, 2.93]}, "guest_Voronoi_volume_A3": 15.3, "largest_move_of_the_host_A": 0.17, "segregation_energy_eV": -0.05}}, {"form": "in place of Al, 3.7 Å from the plane (the tightest site)", "such_places_per_nm2": 15.12, "r²SCAN": {"site_without_the_guest": {"neighbours": "12 Al at a mean 2.82 Å", "Voronoi_volume_A3": 15.9}, "guest_to_neighbours_A": {"Al": [2.74, 2.74, 2.76, 2.77, 2.78, 2.78, 2.78, 2.78, 2.79, 2.81, 2.81, 2.81]}, "guest_Voronoi_volume_A3": 15.2, "largest_move_of_the_host_A": 0.06, "guest_Bader_charge_e": -0.78, "segregation_energy_eV": 0.05}}, {"form": "in place of Al, 2.5 Å from the plane", "such_places_per_nm2": 15.12, "r²SCAN": {"site_without_the_guest": {"neighbours": "12 Al at a mean 2.83 Å", "Voronoi_volume_A3": 16.1}, "guest_to_neighbours_A": {"Al": [2.73, 2.73, 2.74, 2.78, 2.78, 2.79, 2.79, 2.8, 2.81, 2.81, 2.83, 2.84]}, "guest_Voronoi_volume_A3": 15.3, "largest_move_of_the_host_A": 0.08, "guest_Bader_charge_e": -0.8, "segregation_energy_eV": 0.05}}, {"form": "in place of Al, on the plane (the roomiest site)", "such_places_per_nm2": 7.56, "r²SCAN": {"site_without_the_guest": {"neighbours": "12 Al at a mean 2.87 Å", "Voronoi_volume_A3": 17.0}, "guest_to_neighbours_A": {"Al": [2.76, 2.76, 2.76, 2.77, 2.78, 2.78, 2.84, 2.85, 2.85, 2.85, 2.95, 2.96]}, "guest_Voronoi_volume_A3": 16.1, "largest_move_of_the_host_A": 0.08, "guest_Bader_charge_e": -0.68, "segregation_energy_eV": 0.18}}, {"form": "interstitial, on the plane", "such_places_per_nm2": 7.56, "r²SCAN": {"nearest_site_of_the_clean_cell_A": 2.12, "guest_to_neighbours_A": {"Al": [2.37, 2.37, 2.37, 2.37, 2.38, 2.38, 2.66, 2.66]}, "guest_Voronoi_volume_A3": 11.9, "largest_move_of_the_host_A": 0.27, "guest_Bader_charge_e": -3.45, "segregation_energy_eV": 0.29}}, {"form": "interstitial, on the plane", "such_places_per_nm2": 15.12, "r²SCAN": {"nearest_site_of_the_clean_cell_A": 0.99, "guest_to_neighbours_A": {"Al": [2.29, 2.32, 2.32, 2.45, 2.65, 2.67, 2.67, 2.69]}, "guest_Voronoi_volume_A3": 13.3, "largest_move_of_the_host_A": 1.3, "segregation_energy_eV": 1.33}}], "lowest_form": {"segregation_energy_eV": {"r²SCAN": -0.05, "PBEsol": -0.06, "RPBE": -0.05}, "agreement": "In PBEsol the boundary binds the guest. In r²SCAN and RPBE the value is within 0.05 eV of zero. They span 0.01 eV, or 17% of the largest."}, "cohesion": {"method": "The cell is parted at the weakest cut that was found for the clean boundary (others may be as weak) by 13 Å of vacuum, with a dipole correction, and relaxed. The change in the work of separation is the guest's energy on the faces less that in its lowest form at the boundary (Rice and Wang's measure), so a positive one strengthens it and a negative one embrittles it. This is ideal brittle parting, with no plasticity, and it matters only as far as the guest gathers there. r²SCAN relaxed 4 of the potential's forms on the faces.", "lab_check": "This sort passed its lab check, of the sign of a guest's effect on cohesion in metals. Most of those measurements are loose, and the size of the change is unchecked.", "with_the_guest_in_its_lowest_form_on_or_just_under_either_face": {"form": "in place of Al, 0.4 Å beneath the outermost plane of a face, though open to the vacuum", "r²SCAN": {"site_without_the_guest": {"neighbours": "7 Al at a mean 2.79 Å"}, "guest_off_that_site_A": 0.43, "guest_to_neighbours_A": {"Al": [2.49, 2.5, 2.54, 2.54, 2.61, 2.74, 2.75]}, "largest_move_of_the_host_A": 0.16, "guest_Bader_charge_e": -1.55, "change_in_work_function_eV": 0.03, "segregation_energy_eV": -0.02}, "change_in_work_of_separation_eV_per_guest": {"r²SCAN": 0.03, "PBEsol": 0.02, "RPBE": -0.01}, "at_this_coverage": {"r²SCAN": {"J_m2": 0.01, "percent_of_the_clean_work": 0.3}}, "agreement": "In r²SCAN, PBEsol and RPBE the value is within 0.05 eV of zero."}, "with_the_guest_left_where_that_cut_finds_it": "the same form"}, "structure": {"about": "The lowest form at the boundary, relaxed in r²SCAN, in Å, from the guest outwards. The boundary is normal to z.", "cell": [[9.886, 4.684, 0.0], [0.0, 9.368, 0.0], [0.0, 0.0, 26.878]], "atoms": "Cu 0.00 0.00 0.00; Al 0.02 0.02 2.62; Al -1.39 -0.41 -2.23; Al 1.39 -0.41 -2.23; Al 0.00 -2.51 -0.99; Al -1.39 2.11 -1.00; Al 1.39 2.11 -1.00; Al 2.73 0.01 0.14; Al -2.74 0.01 0.14; Al 0.01 2.52 1.41; Al -1.39 -2.12 1.43; Al 1.41 -2.13 1.42; Al 0.00 1.72 -3.45; Al -2.83 -2.55 -1.01; Al 2.83 -2.55 -1.01; Al -2.82 0.01 2.79; Al 2.87 0.01 2.79; Al -2.82 2.55 1.45; Al 2.84 2.55 1.45; Al 0.02 -2.52 3.88; Al -1.39 2.14 3.89; Al 1.42 2.13 3.89; Al 0.00 -0.83 -4.66; Al -1.41 -2.96 -3.42; Al 1.41 -2.96 -3.42; Al 2.82 1.71 -3.43; Al -2.82 1.71 -3.43; Al -4.22 -0.43 -2.24; Al 4.22 -0.42 -2.24; Al 0.00 4.26 -2.25; Al -4.22 2.13 -1.00; Al 4.22 2.13 -1.00; Al -1.41 -4.68 0.12; Al 1.41 4.69 0.11; Al -4.22 -2.13 1.45; Al 4.24 -2.13 1.45; Al -1.38 -0.41 5.13; Al 1.42 -0.41 5.13; Al -2.80 -2.54 3.90; Al 2.84 -2.54 3.91; Al -2.82 -0.84 -4.66; Al 2.82 -0.84 -4.66; Al 2.83 4.26 -2.25; Al -1.38 -4.67 2.77; Al 1.43 4.69 2.77; Al -4.22 2.15 3.91; Al -1.41 1.30 -5.86; Al 1.42 1.29 -5.86; Al 4.26 2.15 3.91; Al 1.41 3.85 -4.66; Al -1.42 3.85 -4.66; Al -4.24 -2.97 -3.43; Al -2.83 -5.11 -2.25; Al -4.26 -4.68 0.12; Al 4.25 4.69 0.12; Al 0.01 1.72 6.33; Al -4.22 -0.41 5.17; Al 0.02 4.27 5.15; Al 4.26 -0.42 5.17; Al 0.00 -3.39 -5.85; Al -4.21 -4.67 2.78; Al 4.26 4.70 2.78; Al -1.39 -2.96 6.33; Al 1.42 -2.96 6.33; Al -2.81 1.72 6.34; Al 2.84 1.72 6.34; Al 2.84 4.27 5.16; Al -2.82 -3.39 -5.85; Al -1.41 -1.26 -7.08; Al 1.41 -1.26 -7.08; Al -4.24 1.30 -5.85; Al 4.24 1.30 -5.85; Al 4.24 3.85 -4.66; Al 0.01 -0.83 7.56; Al -2.80 -5.10 5.16; Al 0.00 3.43 -7.08; Al -2.81 -0.83 7.56; Al 2.83 -0.84 7.56; Al -4.22 -2.96 6.34; Al 0.00 0.87 -8.26; Al -4.24 -1.26 -7.08; Al 4.24 -1.26 -7.08; Al 2.83 3.43 -7.08; Al -4.24 -5.52 -4.66; Al 4.24 6.39 -3.43; Al -1.40 3.85 7.57; Al 1.42 3.85 7.57; Al 2.83 0.88 -8.26; Al -2.83 0.88 -8.26; Al 2.82 5.98 -5.85; Al -1.40 1.30 8.76; Al 1.42 1.30 8.76; Al 1.41 -3.81 -8.26; Al -1.41 -3.81 -8.26; Al 0.01 -3.39 8.76; Al 4.25 3.85 7.57; Al 0.00 -1.69 -9.52; Al -2.83 -5.94 -7.08; Al -2.81 -3.39 8.76; Al -4.23 1.29 8.76; Al 4.25 1.30 8.76; Al 4.25 6.40 6.34; Al -4.24 -3.81 -8.26; Al 2.83 -1.68 -9.51; Al -2.82 -1.68 -9.52; Al -1.41 3.00 -9.51; Al 1.41 3.00 -9.51; Al -1.41 -1.26 9.99; Al 1.42 -1.26 9.99; Al -4.22 -5.52 7.57; Al 0.01 3.42 9.99; Al 1.41 0.45 -10.65; Al -1.41 0.45 -10.65; Al 4.24 5.56 -8.26; Al 4.24 3.00 -9.51; Al -4.23 -1.26 9.99; Al 4.24 -1.26 9.99; Al 2.83 3.42 9.99; Al 2.83 5.98 8.76; Al 0.00 0.88 11.17; Al 0.00 -4.23 -10.65; Al -4.24 0.45 -10.65; Al 4.24 0.45 -10.65; Al -2.82 0.88 11.17; Al 2.83 0.88 11.17; Al -2.82 -4.23 -10.65; Al -1.41 -3.81 11.17; Al 1.42 -3.81 11.17; Al -2.82 -5.94 9.99; Al 2.82 5.14 -10.65; Al -4.24 -6.37 -9.51; Al -1.41 -2.09 -11.99; Al 1.41 -2.09 -11.99; Al 0.00 2.60 -11.99; Al -4.23 -3.81 11.17; Al 0.00 -1.68 12.42; Al 2.82 2.60 -11.99; Al -2.82 2.60 -11.99; Al -2.82 -1.69 12.42; Al 2.83 -1.69 12.42; Al -1.41 3.00 12.42; Al 1.42 3.00 12.42; Al -4.24 -2.09 -11.99; Al 4.24 -2.09 -11.99; Al 4.24 5.56 11.17; Al 1.41 0.45 -13.32; Al -1.41 0.45 -13.32; Al 4.24 3.00 12.42; Al 0.00 -4.23 -13.32; Al -4.24 0.45 -13.32; Al 4.24 0.45 -13.32; Al -2.82 -4.23 -13.32; Al 2.82 5.14 -13.32; Al -4.23 -6.37 12.42"}, "run_times": ["relaxations with the learned potential PET-MAD, which propose the guest's sites, 3 runs (154 to 256 atoms): 156 to 190 s each on 16 vCPUs (AMD EPYC).", "r²SCAN relaxation, 18 runs (154 to 257 atoms): 42 to 208 s each on 8 vCPUs (AMD EPYC, Intel Xeon).", "r²SCAN single point, with a search for lower electronic states, in the DFT code, 3 runs (256 to 257 atoms): 21 to 31 s each on one H200.", "PBEsol stresses of the perfect crystal, for its lattice, in the DFT code (1 atoms): 4 s on 16 vCPUs (AMD EPYC).", "PBEsol single point, with a search for lower electronic states, in the DFT code, 2 runs (256 atoms): 18 to 21 s each on one H200.", "RPBE stresses of the perfect crystal, for its lattice, in the DFT code (1 atoms): 4 s on 16 vCPUs (AMD EPYC).", "RPBE single point, with a search for lower electronic states, in the DFT code, 2 runs (256 atoms): 20 to 21 s each on one H200.", "r²SCAN single point, with a search for lower electronic states, in the DFT code, 8 runs (154 to 155 atoms): 164 to 514 s each on 16 vCPUs (AMD EPYC, Intel Xeon).", "PBEsol single point, with a search for lower electronic states, in the DFT code, 2 runs (154 atoms): 148 to 219 s each on 16 vCPUs (Intel Xeon).", "RPBE single point, with a search for lower electronic states, in the DFT code, 2 runs (154 atoms): 183 to 595 s each on 16 vCPUs (AMD EPYC, Intel Xeon).", "r²SCAN single point, with a search for lower electronic states, in the DFT code, 2 runs (154 atoms): 28 to 29 s each on one H100.", "PBEsol single point, with a search for lower electronic states, in the DFT code, 2 runs (154 atoms): 17 to 23 s each on one H100.", "RPBE single point, with a search for lower electronic states, in the DFT code, 2 runs (154 atoms): 19 to 30 s each on one H100."]}